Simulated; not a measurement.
{"material": "P6₃/mmc Ru(0001) on P-4m2 AlGaAs₂(100) [zincblende (110)]", "family": "metals on semiconductors and insulators", "design": {"substrate": "AlGaAs2", "film": "Ru", "fit": 1}, "method": "One abrupt interface between two stoichiometric slabs in vacuum, at 0 K, with the film strained to the substrate. Indices are on the axes of each space group's standard setting. Each crystal was relaxed beforehand in r²SCAN+rVV10 in VASP. The learned potential PET-MAD ranked its faces and endings, and with D3 chose the arrangement, and but for magnetic metals and some other magnets set the film's thinning and inner displacements and each slab's far face, which DFT holds as they are. r²SCAN+rVV10 in our DFT code (PAW, 480 eV, dipole correction) relaxed up to 6 Å on each side of the interface, and the same atoms of each slab alone, for up to three pairs of endings. The values are those of the pair with the highest work of separation less the cost of its two cuts, which is the potential's less what the bare slabs gain in DFT. Band edges are those of the unstrained bulk crystals in HSE06, plus any spin–orbit shift from r²SCAN in VASP, lined up by the atoms' potentials in each slab's middle, and followed to the interface along any field there.", "check_against_measurements": {"summary": "The barriers were compared with published measurements on 249 pairs, whatever face was measured and with a pair's two barriers related by its measured gap, and were 0.45 eV off for electrons and 0.53 for holes (root mean square), with the largest misses on wide gaps. Their differences between two substrates under one metal beat predicting none, though for electrons only narrowly without the gaps of over 5 eV, but those between two metals on one substrate didn't: they were 0.44 eV off against 0.38, though 70% of those measured at 0.2 eV or more had the right sign. The works were compared with those of 62 pairs, mostly from liquid drops on ceramics or glass and then raised by 28% (the median by which the solid metals' calculated surface energies exceed their liquids' measured surface tensions), and were 0.76 J/m² too high on average, most of all on nitrides, SiC and diamond, and their differences were worse than predicting none (1.04 against 0.54 J/m²). The dipole is unchecked. Where two metals' barriers were calculated to differ by 0.65 eV or more, the measured difference was typically a third of that, so a ranking of metals is the calculation's, and may not hold in real contacts. The 25 electron barriers that were calculated at 0.6 eV or less, with 1.5 eV or more for holes, were 0.5 eV too low on average. About a fifth of the library was added after this comparison: most of its magnets, ordered alloys and semimetals, every crystal of over 24 atoms, and those with Pr, Nd or a noble gas. Eleven electron barriers with those metals, seven of them Cr's, were then 0.77 eV off, or 0.43 without Cr on BN, which was 2.2 eV too low. Three more were stopped unfinished.", "properties": {"electron barrier": {"bar": "missed, with an error in a change of substrate of 0.63 eV, against a bar of 0.40 and 1.31 for predicting no change", "least_change_taken_as_resolved": "0.65 eV"}, "hole barrier": {"bar": "missed, with an error in a change of substrate of 0.80 eV, against a bar of 0.40 and 1.71 for predicting no change", "least_change_taken_as_resolved": "0.8 eV"}}, "failed": {"a barrier's change between two metals on one substrate": "an error of 0.44 eV, against a bar of 0.40 and 0.38 for predicting no change", "work of separation": "an error in a change of 1.04 J/m², against a bar of 0.45 and 0.54 for predicting no change"}}, "known_limit": "Against measurements of liquid metals on crystals with a gap, this method's works of separation did worse than predicting no change. They are those of ideal, clean faces, and can be many times the measured ones, above all on diamond, SiC and nitrides.", "warnings": ["Under this face, AlGaAs₂'s ordered cell has planes with unlike shares of Ga and Al, where a random alloy's are alike. So its bare levels and the values belong to this ordering and ending, and needn't be the alloy's.", "AlGaAs₂ is a small ordered cell, which stands for a crystal whose mixed atoms are usually disordered. Its gap and band edges may differ from a random one's by a few tenths of an eV.", "Nothing tests how far the two crystals would react in time, or whether this interface could be grown. Other faces, endings or oxygen contents can give very different values."], "substrate": {"formula": "AlGaAs2", "space_group": "P-4m2", "lattice_lengths_A": [3.996, 3.996, 5.672], "face": "(100)", "cells_in_the_ending": 1, "outer_planes_before_relaxing": "AlAs, GaAs at 2.0 Å", "on_the_relaxed_bare_face": "each element's outermost atom lies at a depth of 0.0 Å for As, 0.7 Å for Al and 2.1 Å for Ga", "hse06_gap_eV": 1.75, "r2scan_rvv10_gap_without_spin_orbit_coupling_eV": 1.46, "spin_orbit_coupling_included": true, "bare_ionisation_energy_eV": 5.41, "bare_electron_affinity_eV": 3.66}, "film": {"formula": "Ru", "space_group": "P6_3/mmc", "lattice_lengths_A": [2.699, 2.699, 4.267], "face": "(0001)", "cells_in_the_ending": 1, "outer_planes_before_relaxing": "Ru, Ru at 2.1 Å", "note": "The lattice lengths are the unstrained crystal's, and the bare levels the strained film's.", "bare_work_function_eV": 5.15}, "fit": "11 cells of Ru(0001) on 3 of AlGaAs₂(100), with [5-4-10] along [011], in 68.0 Å² and 138 atoms; the film is strained by +2.0% and −4.0% in the plane and +0.7% along its normal", "values": {"electron_barrier_eV": 0.53, "hole_barrier_eV": 1.22, "work_of_separation_J_per_m2": 2.7, "shortest_distance_across_A": 2.39, "interface_dipole_eV": 0.96}, "standard_errors": {}, "definitions": {"electron_barrier_eV": "The substrate's conduction edge less the Fermi level.", "hole_barrier_eV": "The Fermi level less the substrate's valence edge.", "work_of_separation_J_per_m2": "The energy to part the interface into two relaxed slabs, with the film still strained.", "shortest_distance_across_A": "The shortest distance between an atom of the substrate and one of the film.", "interface_dipole_eV": "How far joining raises the film's levels against the substrate's, from where a common vacuum level puts them."}, "search": ["the learned potential PET-MAD, with D3's dispersion, relaxed 32 placings of 2 pairs of endings, and has a work of separation of 2.55 J/m² for this one", "AlGaAs₂ ends, before relaxing and in one cell of its face, in AlAs, GaAs at 2.0 Å", "Ru ends, before relaxing and in one cell of its face, in Ru, Ru at 2.1 Å", "AlGaAs₂'s indices are on its ordered cell's axes, and its (100) is the (110) face of its parent zincblende"], "other_endings": ["in the same DFT with AlGaAs₂ ending in GaAs, AlAs at 2.0 Å, which ranks 0.10 J/m² behind: electron barrier 0.48 eV, hole barrier 1.27 eV, dipole +0.91 eV and work of separation 2.60 J/m², with a bare ionisation energy of 5.51 eV for AlGaAs₂ and Ru–Ga nearest across (its joined cell's furthest atom, of Ga, moved 0.99 Å)"], "bonding": "shortest distance across 2.39 Å (Ru–Al, the film's atom first); contacts within 1.17 times their covalent radii and 0.7 Å of both atoms' shortest: Ru–Al 13.2 per nm² at 2.39–2.60 Å, Ru–As 13.2 per nm² at 2.40–2.66 Å", "structure": {"cell_A": [[3.996, 5.672, 0.0], [-7.992, 5.672, 0.0], [0.0, 0.0, 48.0]], "symbols": "Ga As Al As Ga As Al As Ga As Al As Ga As Al As Ga As Al As Ga As Al As Ga As Al As Ga As Al As Ga As Al As Ga As Al As Ga As Al As Ga As Al As Ga As Al As Ga As Al As Ga As Al As Ga As Al As Ga As Al As Ga As Al As Ru Ru Ru Ru Ru Ru Ru Ru Ru Ru Ru Ru Ru Ru Ru Ru Ru Ru Ru Ru Ru Ru Ru Ru Ru Ru Ru Ru Ru Ru Ru Ru Ru Ru Ru Ru Ru Ru Ru Ru Ru Ru Ru Ru Ru Ru Ru Ru Ru Ru Ru Ru Ru Ru Ru Ru Ru Ru Ru Ru Ru Ru Ru Ru Ru Ru", "substrate_atoms": 72, "positions_from_the_learned_potential_A": [[-4.0, 5.25, 7.22], [-2.0, 9.75, 6.53], [-2.0, 8.52, 8.66], [-4.0, 7.1, 8.78], [-3.99, 5.65, 10.77], [-2.0, 9.89, 10.73], [-2.0, 8.51, 12.75], [-4.0, 7.09, 12.75], [-4.0, 5.67, 14.75], [-2.0, 9.92, 14.75], [-2.0, 8.51, 16.75], [-4.0, 7.09, 16.75], [-4.0, 5.67, 18.75], [-2.0, 9.92, 18.75], [-2.0, 8.51, 20.75], [-4.0, 7.09, 20.75], [-4.0, 5.67, 22.74], [-2.0, 9.92, 22.74], [-2.0, 8.55, 24.75], [-3.98, 7.13, 24.74], [-3.98, 5.78, 26.78], [-5.94, 4.3, 26.77], [-1.86, 8.79, 28.88], [-4.01, 7.21, 28.85], [-4.0, 10.93, 7.22], [1.99, 4.08, 6.53], [2.0, 2.85, 8.66], [-0.0, 1.43, 8.78], [-3.99, 11.33, 10.77], [2.0, 4.22, 10.73], [2.0, 2.84, 12.75], [-0.0, 1.42, 12.75], [0.0, 0.0, 14.75], [2.0, 4.25, 14.75], [2.0, 2.84, 16.75], [-0.0, 1.42, 16.75], [0.0, 0.0, 18.75], [2.0, 4.25, 18.75], [2.0, 2.84, 20.75], [-0.0, 1.42, 20.75], [0.0, 0.0, 22.74], [2.0, 4.25, 22.74], [-6.0, 8.47, 24.7], [-0.01, 1.39, 24.77], [-4.05, 11.25, 26.72], [1.93, 4.15, 26.73], [1.69, 2.97, 28.87], [-0.46, 1.05, 28.87], [-0.0, 5.25, 7.22], [-2.0, 4.08, 6.53], [-2.0, 2.85, 8.66], [-0.0, 7.1, 8.78], [0.0, 5.65, 10.77], [-2.0, 4.22, 10.73], [-2.0, 2.84, 12.75], [-0.0, 7.09, 12.75], [-0.0, 5.67, 14.75], [-2.0, 4.25, 14.75], [-2.0, 2.84, 16.75], [-0.0, 7.09, 16.75], [-0.0, 5.67, 18.75], [-2.0, 4.25, 18.75], [-2.0, 2.84, 20.75], [-0.0, 7.09, 20.75], [-0.0, 5.67, 22.74], [-2.0, 4.25, 22.74], [-1.99, 2.83, 24.72], [-0.0, 7.14, 24.71], [-0.01, 5.64, 26.6], [-2.03, 4.27, 26.7], [-1.42, 3.65, 28.95], [-0.06, 6.63, 28.85], [1.08, 5.34, 41.47], [-0.45, 5.2, 39.4], [1.1, 5.35, 37.24], [-0.44, 5.19, 35.1], [1.08, 5.39, 32.94], [-0.46, 5.2, 30.8], [0.72, 7.92, 41.47], [-0.82, 7.77, 39.4], [0.74, 7.93, 37.24], [-0.82, 7.78, 35.1], [0.75, 7.9, 33.0], [-0.78, 7.78, 30.86], [-1.1, 3.8, 41.47], [-2.63, 3.65, 39.4], [-1.08, 3.8, 37.24], [-2.63, 3.65, 35.11], [-1.06, 3.78, 32.94], [-2.7, 3.67, 30.98], [-1.82, 8.95, 41.47], [-3.36, 8.81, 39.4], [-1.8, 8.96, 37.24], [-3.35, 8.8, 35.12], [-1.82, 8.97, 32.94], [-3.4, 8.82, 30.84], [-3.64, 4.83, 41.47], [-5.18, 4.68, 39.4], [-3.62, 4.84, 37.24], [-5.18, 4.68, 35.12], [-3.65, 4.84, 33.03], [-5.16, 4.69, 30.9], [-1.46, 6.38, 41.47], [-3.0, 6.23, 39.4], [-1.44, 6.38, 37.24], [-2.99, 6.24, 35.12], [-1.44, 6.37, 32.95], [-3.01, 6.17, 30.87], [-4.36, 9.98, 41.47], [2.09, 4.16, 39.4], [-4.35, 9.99, 37.24], [2.08, 4.17, 35.11], [-4.32, 9.98, 33.01], [2.15, 4.24, 30.94], [-6.18, 5.86, 41.47], [-7.72, 5.71, 39.4], [-6.16, 5.87, 37.24], [-7.72, 5.72, 35.11], [-6.16, 5.88, 32.98], [-7.67, 5.67, 30.9], [-4.0, 7.41, 41.47], [-5.54, 7.26, 39.4], [-3.98, 7.41, 37.24], [-5.54, 7.27, 35.11], [-3.97, 7.41, 32.97], [-5.5, 7.25, 30.85], [-0.73, 1.22, 41.47], [1.73, 6.74, 39.4], [-0.71, 1.23, 37.24], [1.74, 6.74, 35.1], [-0.72, 1.23, 32.93], [1.72, 6.78, 30.5], [1.45, 2.77, 41.47], [-0.09, 2.62, 39.4], [1.46, 2.77, 37.24], [-0.09, 2.62, 35.1], [1.46, 2.79, 32.94], [-0.0, 2.62, 30.72]], "relaxed_positions_A": [[-4.0, 5.25, 7.22], [-2.0, 9.75, 6.53], [-2.0, 8.52, 8.66], [-4.0, 7.1, 8.78], [-3.99, 5.65, 10.77], [-2.0, 9.89, 10.73], [-2.0, 8.51, 12.75], [-4.0, 7.09, 12.75], [-4.0, 5.67, 14.75], [-2.0, 9.92, 14.75], [-2.0, 8.51, 16.75], [-4.0, 7.09, 16.75], [-4.0, 5.67, 18.75], [-2.0, 9.92, 18.75], [-2.0, 8.51, 20.75], [-4.0, 7.09, 20.75], [-4.0, 5.67, 22.74], [-2.0, 9.92, 22.74], [-1.99, 8.55, 24.75], [-3.97, 7.12, 24.73], [-3.97, 5.78, 26.78], [-5.95, 4.32, 26.74], [-1.85, 8.93, 28.92], [-3.99, 7.19, 28.85], [-4.0, 10.93, 7.22], [1.99, 4.08, 6.53], [2.0, 2.85, 8.66], [-0.0, 1.43, 8.78], [-3.99, 11.33, 10.77], [2.0, 4.22, 10.73], [2.0, 2.84, 12.75], [0.0, 1.42, 12.75], [0.0, 0.0, 14.75], [2.0, 4.25, 14.75], [2.0, 2.84, 16.75], [0.0, 1.42, 16.75], [0.0, 0.0, 18.75], [2.0, 4.25, 18.75], [2.0, 2.84, 20.75], [0.0, 1.42, 20.75], [0.0, 0.0, 22.74], [2.0, 4.25, 22.74], [-6.01, 8.46, 24.71], [-0.01, 1.38, 24.76], [-4.06, 11.26, 26.74], [1.94, 4.14, 26.73], [1.74, 2.96, 28.89], [-0.5, 0.99, 28.92], [-0.0, 5.25, 7.22], [-2.0, 4.08, 6.53], [-2.0, 2.85, 8.66], [-0.0, 7.1, 8.78], [0.0, 5.65, 10.77], [-2.0, 4.22, 10.73], [-2.0, 2.84, 12.75], [0.0, 7.09, 12.75], [0.0, 5.67, 14.75], [-2.0, 4.25, 14.75], [-2.0, 2.84, 16.75], [0.0, 7.09, 16.75], [0.0, 5.67, 18.75], [-2.0, 4.25, 18.75], [-2.0, 2.84, 20.75], [0.0, 7.09, 20.75], [0.0, 5.67, 22.74], [-2.0, 4.25, 22.74], [-1.97, 2.83, 24.73], [0.01, 7.14, 24.7], [0.01, 5.66, 26.61], [-2.01, 4.29, 26.68], [-1.4, 3.71, 28.95], [-0.04, 6.6, 28.9], [1.08, 5.32, 41.5], [-0.46, 5.18, 39.43], [1.09, 5.33, 37.27], [-0.46, 5.17, 35.1], [1.1, 5.37, 32.96], [-0.48, 5.2, 30.87], [0.71, 7.9, 41.5], [-0.83, 7.76, 39.43], [0.73, 7.91, 37.27], [-0.81, 7.76, 35.11], [0.75, 7.91, 32.99], [-0.8, 7.76, 30.9], [-1.1, 3.78, 41.5], [-2.64, 3.63, 39.43], [-1.09, 3.78, 37.27], [-2.63, 3.63, 35.13], [-1.08, 3.77, 32.95], [-2.67, 3.66, 30.98], [-1.83, 8.93, 41.5], [-3.37, 8.79, 39.43], [-1.81, 8.94, 37.27], [-3.36, 8.79, 35.12], [-1.82, 8.96, 32.97], [-3.4, 8.81, 30.87], [-3.65, 4.81, 41.5], [-5.19, 4.66, 39.43], [-3.63, 4.82, 37.27], [-5.18, 4.66, 35.13], [-3.64, 4.83, 33.04], [-5.18, 4.67, 30.94], [-1.47, 6.36, 41.5], [-3.01, 6.21, 39.43], [-1.45, 6.36, 37.27], [-2.99, 6.21, 35.13], [-1.45, 6.36, 32.97], [-3.03, 6.17, 30.9], [-4.37, 9.97, 41.5], [2.08, 4.15, 39.43], [-4.36, 9.97, 37.27], [2.08, 4.15, 35.13], [-4.34, 9.97, 33.0], [2.14, 4.2, 30.95], [-6.19, 5.84, 41.5], [-7.73, 5.69, 39.43], [-6.17, 5.85, 37.27], [-7.72, 5.7, 35.12], [-6.15, 5.86, 33.01], [-7.66, 5.67, 30.94], [-4.01, 7.39, 41.5], [-5.55, 7.24, 39.43], [-3.99, 7.39, 37.27], [-5.54, 7.26, 35.12], [-3.97, 7.4, 33.0], [-5.5, 7.23, 30.89], [-0.74, 1.2, 41.5], [1.72, 6.72, 39.43], [-0.72, 1.21, 37.27], [1.74, 6.73, 35.1], [-0.71, 1.22, 32.99], [1.68, 6.75, 30.61], [1.44, 2.75, 41.5], [-0.1, 2.6, 39.43], [1.46, 2.75, 37.27], [-0.08, 2.6, 35.11], [1.46, 2.79, 32.95], [-0.03, 2.61, 30.76]], "largest_force_eV_per_A": 0.035}, "run_times": ["structure search with the learned potential PET-MAD and D3 (138 atoms): 353 s on 16 vCPUs (AMD EPYC).", "r²SCAN+rVV10 potentials and edges of a bulk crystal in our DFT code (4 atoms): 7 s on 16 vCPUs (Intel Xeon).", "HSE06 band edges of a bulk crystal in our DFT code (4 atoms): 9 s on 16 vCPUs (AMD EPYC).", "r²SCAN+rVV10 relaxation of a slab in our DFT code, 5 runs (66 to 138 atoms): 56 to 722 s each on 16 vCPUs (Intel Xeon).", "r²SCAN+rVV10 single point of a slab in our DFT code, 2 runs (138 atoms): 385 to 418 s each on 60 vCPUs (Intel Xeon).", "r²SCAN+rVV10 single point of a slab in our DFT code, 3 runs (66 to 72 atoms): 46 to 170 s each on 16 vCPUs (Intel Xeon)."]}